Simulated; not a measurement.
{"material": "Cmcm BaPdS₂(010) on Pnma Ca₃SiO(110)", "family": "junctions of semiconductors and insulators", "design": {"substrate": "Ca3SiO", "film": "BaPdS2", "fit": 1}, "method": "One abrupt interface between two stoichiometric slabs in vacuum, at 0 K, with the film strained to the substrate. Indices are on the axes of each space group's standard setting. Each crystal was relaxed beforehand in r²SCAN+rVV10 in VASP. The learned potential PET-MAD ranked its faces and endings, and with D3 chose the arrangement, and but for magnetic metals and some other magnets set the film's thinning and inner displacements and each slab's far face, which DFT holds as they are. r²SCAN+rVV10 in our DFT code (PAW, 480 eV, dipole correction) relaxed up to 6 Å on each side of the interface, and the same atoms of each slab alone, for up to three pairs of endings. The values are those of the pair with the highest work of separation less the cost of its two cuts, which is the potential's less what the bare slabs gain in DFT. Band edges are those of the unstrained bulk crystals in HSE06, plus any spin–orbit shift from r²SCAN in VASP, lined up by the atoms' potentials in each slab's middle, and followed to the interface along any field there.", "check_against_measurements": {"summary": "The valence offsets were compared with published measurements on 103 pairs, whatever face was measured, and the conduction offsets on 40, many of them derived from measured gaps. They were 0.91 and 0.93 eV off (root mean square). Half of the valence offsets were within 0.38 eV, but 19 missed by over 1 eV, and the worst by 3.9 eV. Sorted afterwards, those with a face that is said to be made neutral by a partly filled plane, or with a warning of a field, did no better than predicting no change, and those with a gap of over 6 eV were about 1.2 eV off. The work and the dipole are unchecked. About a fifth of the library was added after this comparison: most of its magnets, ordered alloys and semimetals, every crystal of over 24 atoms, and those with Pr, Nd or a noble gas.", "properties": {"valence offset": {"bar": "missed, with a mean error in a change of 0.92 eV, against a bar of 0.35 and 1.76 for predicting no change", "least_change_taken_as_resolved": "0.95 eV"}, "conduction offset": {"bar": "missed, with a mean error in a change of 0.70 eV, against a bar of 0.35 and 1.42 for predicting no change", "least_change_taken_as_resolved": "0.95 eV"}}}, "warnings": ["Nothing tests how far the two crystals would react in time, or whether this interface could be grown. Other faces, endings or oxygen contents can give very different values."], "caution": "Some of these results are doubtful; see the notes after them.", "substrate": {"formula": "Ca3SiO", "space_group": "Pnma", "lattice_lengths_A": [6.632, 9.374, 6.652], "face": "(110)", "cells_in_the_ending": 1, "outer_planes_before_relaxing": "Ca₃Si, O₂ at 1.4 Å, Ca₆Si₂ at 2.7 Å (the cut goes through a plane of Ca₆Si₂, and leaves it partly filled, with Ca₃Si)", "on_the_relaxed_bare_face": "each element's outermost atom lies at a depth of 0.0 Å for Ca, 0.1 Å for Si and 1.3 Å for O", "hse06_gap_eV": 0.55, "r2scan_rvv10_gap_without_spin_orbit_coupling_eV": 0.27, "spin_orbit_coupling_included": false, "bare_ionisation_energy_eV": 2.67, "bare_electron_affinity_eV": 2.12}, "film": {"formula": "BaPdS2", "space_group": "Cmcm", "lattice_lengths_A": [6.777, 10.667, 5.605], "face": "(010)", "cells_in_the_ending": 1, "outer_planes_before_relaxing": "Ba, S₂ at 0.6 Å, Pd₂ at 1.6 Å, S₂ at 2.6 Å", "on_the_relaxed_bare_face": "each element's outermost atom lies at a depth of 0.0 Å for Ba, 0.4 Å for S and 1.4 Å for Pd", "note": "The lattice lengths are the unstrained crystal's, and the bare levels the strained film's.", "hse06_gap_eV": 1.2, "r2scan_rvv10_gap_without_spin_orbit_coupling_eV": 0.33, "spin_orbit_coupling_included": true, "bare_ionisation_energy_eV": 4.05, "bare_electron_affinity_eV": 2.85}, "fit": "2 cells of BaPdS₂(010) on 1 of Ca₃SiO(110), with [100] along [001], in 76.4 Å² and 170 atoms; the film is strained by +2.4% and −1.8% in the plane and +0.0% along its normal", "values": {"valence_offset_eV": -1.19, "conduction_offset_eV": -0.55, "work_of_separation_J_per_m2": 1.0, "shortest_distance_across_A": 2.7, "interface_dipole_eV": 0.19, "alignment": "staggered (type II), with the lower conduction edge in BaPdS₂ and the higher valence edge in Ca₃SiO"}, "standard_errors": {"valence_offset_eV": 0.2, "conduction_offset_eV": 0.2, "interface_dipole_eV": 0.2}, "definitions": {"valence_offset_eV": "The film's valence edge less the substrate's.", "conduction_offset_eV": "The film's conduction edge less the substrate's.", "work_of_separation_J_per_m2": "The energy to part the interface into two relaxed slabs, with the film still strained.", "shortest_distance_across_A": "The shortest distance between an atom of the substrate and one of the film.", "interface_dipole_eV": "How far joining raises the film's levels against the substrate's, from where a common vacuum level puts them.", "standard_errors": "Rough allowances for tied endings, a field in a slab, charge in r²SCAN's bands or a semimetal's gap on the k-mesh. They aren't statistical, and leave out the method's own error."}, "search": ["the learned potential PET-MAD, with D3's dispersion, relaxed 48 placings of 3 pairs of endings, and has a work of separation of 1.08 J/m² for this one", "Ca₃SiO ends, before relaxing and in one cell of its face, in Ca₃Si, O₂ at 1.4 Å, Ca₆Si₂ at 2.7 Å (the cut goes through a plane of Ca₆Si₂, and leaves it partly filled, with Ca₃Si)", "BaPdS₂ ends, before relaxing and in one cell of its face, in Ba, S₂ at 0.6 Å, Pd₂ at 1.6 Å, S₂ at 2.6 Å"], "other_endings": [], "bonding": "shortest distance across 2.70 Å (S–Ca, the film's atom first); contacts within 1.17 times their covalent radii and 0.7 Å of both atoms' shortest: S–Ca 7.9 per nm² at 2.70–2.87 Å, Ba–Si 1.3 per nm² at 3.13 Å, Pd–Ca 1.3 per nm² at 3.37 Å, Ba–Ca 1.3 per nm² at 4.46 Å", "structure": {"cell_A": [[6.652, 0.0, 0.0], [0.0, 11.483, 0.0], [0.0, 0.0, 64.0]], "symbols": "Si Ca Ca Ca O O Ca Ca Si Ca Ca Si Ca Ca O O Ca Ca Si Ca Ca Si Ca Ca O O Ca Ca Si Ca Ca Si Ca Ca O O Ca Ca Si Ca Ca Si Ca Ca O O Ca Ca Si Ca Ca Si Ca Ca O O Ca Ca Si Ca Ca Si Ca Ca O O Ca Ca Si Ca Ca Si Ca Ca O O Ca Ca Si Ca Ca Si Ca Ca O O Ca Ca Ca Si Ba S S Pd Pd S S Ba Ba S S Pd Pd S S Ba Ba S S Pd Pd S S Ba Ba S S Pd Pd S S Ba Ba S S Pd Pd S S Ba Ba S S Pd Pd S S Ba Ba S S Pd Pd S S Ba Ba S S Pd Pd S S Ba Ba S S Pd Pd S S Ba Ba S S Pd Pd S S Ba", "substrate_atoms": 90, "positions_from_the_learned_potential_A": [[3.31, 1.91, 6.83], [6.3, 1.98, 6.91], [2.18, 4.58, 6.76], [4.34, 10.7, 7.06], [6.35, 0.02, 8.08], [3.3, 5.64, 8.22], [1.76, 0.98, 9.14], [4.99, 6.73, 9.08], [0.12, 3.86, 9.41], [0.25, 9.64, 9.34], [3.72, 3.72, 9.33], [3.33, 9.51, 9.58], [1.81, 6.5, 9.62], [5.06, 0.79, 9.75], [3.33, 1.88, 10.81], [0.02, 7.65, 10.66], [1.63, 2.98, 11.94], [5.0, 8.7, 11.99], [3.36, 5.72, 12.18], [3.06, 11.47, 12.14], [6.41, 5.73, 12.05], [0.01, 11.46, 12.18], [1.68, 8.48, 12.17], [4.95, 2.76, 12.23], [0.0, 3.82, 13.46], [3.33, 9.56, 13.46], [1.71, 4.88, 14.69], [4.95, 10.67, 14.76], [0.0, 7.64, 14.8], [0.22, 1.9, 14.81], [3.54, 7.65, 14.82], [3.33, 1.92, 14.83], [1.62, 10.37, 14.87], [5.03, 4.68, 14.94], [3.33, 5.73, 16.17], [0.0, 11.48, 16.17], [1.62, 6.79, 17.39], [5.03, 1.1, 17.47], [3.32, 9.55, 17.51], [3.11, 3.82, 17.52], [6.43, 9.56, 17.52], [6.65, 3.83, 17.53], [1.71, 0.8, 17.57], [4.95, 6.59, 17.65], [0.0, 7.65, 18.87], [3.33, 1.91, 18.87], [1.71, 8.71, 20.1], [4.95, 3.02, 20.17], [0.0, 11.47, 20.21], [0.22, 5.73, 20.22], [3.54, 11.48, 20.23], [3.33, 5.75, 20.24], [1.62, 2.71, 20.28], [5.03, 8.51, 20.35], [3.33, 9.56, 21.58], [0.0, 3.82, 21.58], [1.62, 10.62, 22.81], [5.03, 4.93, 22.88], [3.32, 1.9, 22.92], [3.11, 7.65, 22.93], [6.43, 1.91, 22.94], [6.65, 7.66, 22.95], [1.71, 4.63, 22.99], [4.95, 10.42, 23.06], [0.0, 11.48, 24.29], [3.33, 5.74, 24.29], [1.62, 1.1, 25.58], [4.98, 6.9, 25.53], [0.02, 3.84, 25.57], [0.28, 9.57, 25.68], [3.58, 3.83, 25.68], [3.32, 9.54, 25.54], [1.7, 6.61, 25.76], [4.92, 0.74, 25.75], [3.33, 1.91, 26.92], [0.01, 7.66, 27.01], [1.76, 3.03, 28.32], [4.9, 8.8, 28.22], [3.32, 5.83, 28.31], [2.92, 0.05, 28.47], [6.39, 5.64, 28.11], [6.58, 11.33, 28.17], [1.75, 8.57, 28.63], [5.22, 2.53, 28.47], [0.04, 4.03, 29.6], [3.42, 9.68, 29.6], [1.73, 4.69, 30.95], [4.69, 10.91, 31.09], [4.99, 4.47, 31.11], [3.37, 2.11, 30.59], [1.61, 4.89, 57.24], [6.52, 7.77, 56.87], [3.35, 7.76, 56.87], [4.94, 6.33, 55.84], [4.94, 3.45, 55.83], [3.33, 4.89, 54.79], [6.54, 4.9, 54.79], [1.61, 7.76, 54.19], [4.94, 4.9, 52.09], [3.21, 7.75, 51.47], [0.01, 7.78, 51.47], [1.61, 6.33, 50.47], [1.61, 3.46, 50.46], [0.01, 4.91, 49.46], [3.21, 4.88, 49.46], [4.94, 7.76, 48.85], [1.61, 4.9, 46.75], [6.54, 7.75, 46.14], [3.34, 7.78, 46.14], [4.94, 6.33, 45.14], [4.94, 3.46, 45.13], [3.34, 4.91, 44.13], [6.54, 4.88, 44.12], [1.61, 7.76, 43.51], [4.94, 4.9, 41.42], [3.21, 7.75, 40.8], [0.01, 7.78, 40.8], [1.61, 6.33, 39.8], [1.61, 3.46, 39.79], [0.01, 4.91, 38.79], [3.21, 4.88, 38.79], [4.94, 7.76, 38.18], [1.63, 4.88, 36.07], [6.62, 7.77, 35.48], [3.4, 7.71, 35.48], [5.03, 6.36, 34.34], [4.96, 3.5, 34.35], [3.36, 5.05, 33.28], [0.01, 4.91, 33.23], [1.7, 7.99, 33.03], [1.61, 10.63, 57.24], [6.52, 2.02, 56.87], [3.35, 2.02, 56.87], [4.94, 0.59, 55.84], [4.94, 9.19, 55.83], [3.33, 10.63, 54.79], [6.54, 10.64, 54.79], [1.61, 2.02, 54.19], [4.94, 10.64, 52.09], [3.21, 2.01, 51.47], [0.01, 2.04, 51.47], [1.61, 0.59, 50.47], [1.61, 9.2, 50.46], [0.01, 10.65, 49.46], [3.21, 10.62, 49.46], [4.94, 2.02, 48.85], [1.61, 10.64, 46.75], [6.54, 2.01, 46.14], [3.34, 2.04, 46.14], [4.94, 0.59, 45.14], [4.94, 9.2, 45.13], [3.34, 10.65, 44.13], [6.54, 10.62, 44.12], [1.61, 2.02, 43.51], [4.94, 10.64, 41.42], [3.21, 2.01, 40.8], [0.01, 2.04, 40.8], [1.61, 0.59, 39.8], [1.61, 9.2, 39.79], [0.01, 10.65, 38.79], [3.21, 10.62, 38.79], [4.94, 2.02, 38.18], [1.57, 10.64, 36.17], [6.51, 2.07, 35.5], [3.34, 2.09, 35.46], [4.93, 0.6, 34.47], [4.97, 9.19, 34.47], [3.32, 10.59, 33.51], [6.48, 10.6, 33.28], [1.54, 1.67, 33.05]], "relaxed_positions_A": [[3.31, 1.91, 6.83], [6.3, 1.98, 6.91], [2.18, 4.58, 6.76], [4.34, 10.7, 7.06], [6.35, 0.02, 8.08], [3.3, 5.64, 8.22], [1.76, 0.98, 9.14], [4.99, 6.73, 9.08], [0.12, 3.86, 9.41], [0.25, 9.64, 9.34], [3.72, 3.72, 9.33], [3.33, 9.51, 9.58], [1.81, 6.5, 9.62], [5.06, 0.79, 9.75], [3.33, 1.88, 10.81], [0.02, 7.65, 10.66], [1.63, 2.98, 11.94], [5.0, 8.7, 11.99], [3.36, 5.72, 12.18], [3.06, 11.47, 12.14], [6.41, 5.73, 12.05], [0.01, 11.46, 12.18], [1.68, 8.48, 12.17], [4.95, 2.76, 12.23], [0.0, 3.82, 13.46], [3.33, 9.56, 13.46], [1.71, 4.88, 14.69], [4.95, 10.67, 14.76], [0.0, 7.64, 14.8], [0.22, 1.9, 14.81], [3.54, 7.65, 14.82], [3.33, 1.92, 14.83], [1.62, 10.37, 14.87], [5.03, 4.68, 14.94], [3.33, 5.73, 16.17], [0.0, 11.48, 16.17], [1.62, 6.79, 17.39], [5.03, 1.1, 17.47], [3.32, 9.55, 17.51], [3.11, 3.82, 17.52], [6.43, 9.56, 17.52], [6.65, 3.83, 17.53], [1.71, 0.8, 17.57], [4.95, 6.59, 17.65], [0.0, 7.65, 18.87], [3.33, 1.91, 18.87], [1.71, 8.71, 20.1], [4.95, 3.02, 20.17], [0.0, 11.47, 20.21], [0.22, 5.73, 20.22], [3.54, 11.48, 20.23], [3.33, 5.75, 20.24], [1.62, 2.71, 20.28], [5.03, 8.51, 20.35], [3.33, 9.56, 21.58], [0.0, 3.82, 21.58], [1.62, 10.62, 22.81], [5.03, 4.93, 22.88], [3.32, 1.9, 22.92], [3.11, 7.65, 22.93], [6.43, 1.91, 22.94], [6.65, 7.66, 22.95], [1.71, 4.63, 22.99], [4.95, 10.42, 23.06], [0.0, 11.48, 24.29], [3.33, 5.74, 24.29], [1.66, 1.07, 25.55], [5.01, 6.87, 25.53], [0.01, 3.84, 25.61], [0.24, 9.57, 25.68], [3.53, 3.83, 25.67], [3.33, 9.54, 25.59], [1.71, 6.65, 25.74], [4.95, 0.8, 25.73], [3.33, 1.92, 26.93], [0.02, 7.66, 27.02], [1.68, 2.92, 28.33], [4.94, 8.77, 28.26], [3.32, 5.8, 28.38], [3.02, 0.03, 28.42], [6.47, 5.64, 28.14], [6.61, 11.37, 28.19], [1.77, 8.6, 28.61], [5.17, 2.61, 28.44], [0.03, 4.01, 29.62], [3.46, 9.68, 29.59], [1.73, 4.68, 30.94], [4.71, 10.89, 31.09], [5.0, 4.48, 31.14], [3.37, 2.11, 30.59], [1.57, 4.89, 57.23], [6.48, 7.76, 56.86], [3.3, 7.76, 56.85], [4.89, 6.33, 55.82], [4.89, 3.45, 55.82], [3.29, 4.89, 54.78], [6.49, 4.89, 54.77], [1.57, 7.75, 54.17], [4.89, 4.89, 52.07], [3.17, 7.74, 51.46], [-0.03, 7.78, 51.46], [1.57, 6.32, 50.46], [1.57, 3.45, 50.45], [-0.03, 4.91, 49.45], [3.17, 4.88, 49.44], [4.89, 7.76, 48.83], [1.57, 4.89, 46.74], [6.49, 7.74, 46.12], [3.29, 7.78, 46.12], [4.89, 6.32, 45.12], [4.89, 3.45, 45.11], [3.29, 4.91, 44.11], [6.49, 4.88, 44.11], [1.57, 7.76, 43.5], [4.89, 4.89, 41.4], [3.17, 7.74, 40.79], [-0.03, 7.78, 40.79], [1.57, 6.32, 39.79], [1.57, 3.45, 39.78], [-0.03, 4.91, 38.78], [3.17, 4.88, 38.77], [4.89, 7.76, 38.16], [1.6, 4.85, 36.02], [6.58, 7.77, 35.48], [3.37, 7.69, 35.46], [5.0, 6.33, 34.34], [4.94, 3.49, 34.35], [3.35, 5.03, 33.27], [0.01, 4.91, 33.23], [1.67, 7.97, 33.02], [1.57, 10.63, 57.23], [6.48, 2.02, 56.86], [3.3, 2.02, 56.85], [4.89, 0.59, 55.82], [4.89, 9.19, 55.82], [3.29, 10.63, 54.78], [6.49, 10.63, 54.77], [1.57, 2.01, 54.17], [4.89, 10.63, 52.07], [3.17, 2.0, 51.46], [-0.03, 2.04, 51.46], [1.57, 0.58, 50.46], [1.57, 9.19, 50.45], [-0.03, 10.65, 49.45], [3.17, 10.62, 49.44], [4.89, 2.02, 48.83], [1.57, 10.63, 46.74], [6.49, 2.0, 46.12], [3.29, 2.04, 46.12], [4.89, 0.58, 45.12], [4.89, 9.19, 45.11], [3.29, 10.65, 44.11], [6.49, 10.62, 44.11], [1.57, 2.02, 43.5], [4.89, 10.63, 41.4], [3.17, 2.0, 40.79], [-0.03, 2.04, 40.79], [1.57, 0.58, 39.79], [1.57, 9.19, 39.78], [-0.03, 10.65, 38.78], [3.17, 10.62, 38.77], [4.89, 2.02, 38.16], [1.54, 10.67, 36.13], [6.47, 2.05, 35.52], [3.3, 2.08, 35.45], [4.89, 0.61, 34.46], [4.93, 9.18, 34.48], [3.31, 10.59, 33.47], [6.45, 10.58, 33.33], [1.46, 1.68, 33.03]], "largest_force_eV_per_A": 0.017}, "notes_on_the_results": {"warnings": ["Ca₃SiO's bare levels, and so the dipole, are those of its partly filled plane, and may be far from a real surface's. So may the line-up, where the crystals hardly bond.", "In r²SCAN's narrower gaps the two crystals' bands overlap, so charge that passes between them may make the offsets too small.", "The joined cell has rearranged, moving an atom of Ca in Ca₃SiO by 3.2 Å, and another search could end elsewhere."]}, "run_times": ["structure search with the learned potential PET-MAD and D3 (170 atoms): 509 s on 16 vCPUs (AMD EPYC).", "r²SCAN+rVV10 potentials and edges of a bulk crystal in our DFT code, 2 runs (8 to 20 atoms): 6 to 9 s each on 16 vCPUs (AMD EPYC, Intel Xeon).", "HSE06 band edges of a bulk crystal in our DFT code (20 atoms): 9 s on 60 vCPUs (AMD EPYC).", "HSE06 band edges of a bulk crystal in our DFT code (8 atoms): 12 s on 16 vCPUs (AMD EPYC).", "r²SCAN+rVV10 relaxation of a slab in our DFT code, 3 runs (80 to 170 atoms): 77 to 1,330 s each on 16 vCPUs (AMD EPYC).", "r²SCAN+rVV10 single point of a slab in our DFT code, 3 runs (80 to 170 atoms): 53 to 376 s each on 16 vCPUs (AMD EPYC)."]}